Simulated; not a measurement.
{"material": "Pnma Ca₂Ge(001) on Pna2₁ CdP₂(100)", "family": "junctions of semiconductors and insulators", "design": {"substrate": "CdP2", "film": "Ca2Ge", "fit": 1}, "method": "One abrupt interface between two stoichiometric slabs in vacuum, at 0 K, with the film strained to the substrate. Indices are on the axes of each space group's standard setting. Each crystal was relaxed beforehand in r²SCAN+rVV10 in VASP. The learned potential PET-MAD ranked its faces and endings, and with D3 chose the arrangement, and but for magnetic metals and some other magnets set the film's thinning and inner displacements and each slab's far face, which DFT holds as they are. r²SCAN+rVV10 in our DFT code (PAW, 480 eV, dipole correction) relaxed up to 6 Å on each side of the interface, and the same atoms of each slab alone, for up to three pairs of endings. The values are those of the pair with the highest work of separation less the cost of its two cuts, which is the potential's less what the bare slabs gain in DFT. Band edges are those of the unstrained bulk crystals in HSE06, plus any spin–orbit shift from r²SCAN in VASP, lined up by the atoms' potentials in each slab's middle, and followed to the interface along any field there.", "check_against_measurements": {"summary": "The valence offsets were compared with published measurements on 103 pairs, whatever face was measured, and the conduction offsets on 40, many of them derived from measured gaps. They were 0.91 and 0.93 eV off (root mean square). Half of the valence offsets were within 0.38 eV, but 19 missed by over 1 eV, and the worst by 3.9 eV. Sorted afterwards, those with a face that is said to be made neutral by a partly filled plane, or with a warning of a field, did no better than predicting no change, and those with a gap of over 6 eV were about 1.2 eV off. The work and the dipole are unchecked. About a fifth of the library was added after this comparison: most of its magnets, ordered alloys and semimetals, every crystal of over 24 atoms, and those with Pr, Nd or a noble gas.", "properties": {"valence offset": {"bar": "missed, with a mean error in a change of 0.92 eV, against a bar of 0.35 and 1.76 for predicting no change", "least_change_taken_as_resolved": "0.95 eV"}, "conduction offset": {"bar": "missed, with a mean error in a change of 0.70 eV, against a bar of 0.35 and 1.42 for predicting no change", "least_change_taken_as_resolved": "0.95 eV"}}}, "warnings": ["Nothing tests how far the two crystals would react in time, or whether this interface could be grown. Other faces, endings or oxygen contents can give very different values."], "substrate": {"formula": "CdP2", "space_group": "Pna2_1", "lattice_lengths_A": [9.919, 5.402, 5.17], "face": "(100)", "cells_in_the_ending": 1, "outer_planes_before_relaxing": "Cd, P at 0.3 Å, P₂ at 1.5 Å, P at 2.7 Å", "on_the_relaxed_bare_face": "each element's outermost atom lies at a depth of 0.0 Å for P and 0.3 Å for Cd", "hse06_gap_eV": 2.12, "r2scan_rvv10_gap_without_spin_orbit_coupling_eV": 1.6, "spin_orbit_coupling_included": true, "bare_ionisation_energy_eV": 5.07, "bare_electron_affinity_eV": 2.95}, "film": {"formula": "Ca2Ge", "space_group": "Pnma", "lattice_lengths_A": [7.615, 4.823, 8.999], "face": "(001)", "cells_in_the_ending": 1, "outer_planes_before_relaxing": "Ca, CaGe at 0.8 Å, CaGe at 2.4 Å", "on_the_relaxed_bare_face": "each element's outermost atom lies at a depth of 0.0 Å for Ca and 0.7 Å for Ge", "note": "The lattice lengths are the unstrained crystal's, and the bare levels the strained film's.", "hse06_gap_eV": 0.69, "r2scan_rvv10_gap_without_spin_orbit_coupling_eV": 0.56, "spin_orbit_coupling_included": true, "bare_ionisation_energy_eV": 2.76, "bare_electron_affinity_eV": 2.07}, "fit": "3 cells of Ca₂Ge(001) on 4 of CdP₂(100), with [100] along [01-1], in 111.7 Å² and 186 atoms; the film is strained by +4.2% and −2.6% in the plane and −0.6% along its normal", "values": {"valence_offset_eV": 1.06, "conduction_offset_eV": -0.36, "work_of_separation_J_per_m2": 1.12, "shortest_distance_across_A": 2.46, "interface_dipole_eV": -1.24, "alignment": "straddling (type I), with the lower conduction edge in Ca₂Ge and the higher valence edge in Ca₂Ge"}, "standard_errors": {}, "definitions": {"valence_offset_eV": "The film's valence edge less the substrate's.", "conduction_offset_eV": "The film's conduction edge less the substrate's.", "work_of_separation_J_per_m2": "The energy to part the interface into two relaxed slabs, with the film still strained.", "shortest_distance_across_A": "The shortest distance between an atom of the substrate and one of the film.", "interface_dipole_eV": "How far joining raises the film's levels against the substrate's, from where a common vacuum level puts them."}, "search": ["the learned potential PET-MAD, with D3's dispersion, relaxed 32 placings, and has a work of separation of 1.22 J/m² for this one", "CdP₂ ends, before relaxing and in one cell of its face, in Cd, P at 0.3 Å, P₂ at 1.5 Å, P at 2.7 Å", "Ca₂Ge ends, before relaxing and in one cell of its face, in Ca, CaGe at 0.8 Å, CaGe at 2.4 Å"], "other_endings": [], "bonding": "shortest distance across 2.46 Å (Ge–P, the film's atom first); contacts within 1.17 times their covalent radii and 0.7 Å of both atoms' shortest: Ge–P 0.9 per nm² at 2.46 Å, Ge–Cd 1.8 per nm² at 2.61 Å, Ca–P 6.3 per nm² at 2.71–3.16 Å, Ca–Cd 7.2 per nm² at 2.91–3.28 Å", "structure": {"cell_A": [[5.17, 5.402, 0.0], [-10.34, 10.805, 0.0], [0.0, 0.0, 53.76]], "symbols": "Cd P P P P Cd Cd P P P P Cd Cd P P P P Cd Cd P P P P Cd Cd P P P P Cd Cd P P P P Cd Cd P P P P Cd Cd P P P P Cd Cd P P P P Cd Cd P P P P Cd Cd P P P P Cd Cd P P P P Cd Cd P P P P Cd Cd P P P P Cd Cd P P P P Cd Cd P P P P Cd Ca Ge Ca Ca Ge Ca Ca Ge Ca Ca Ge Ca Ca Ge Ca Ca Ge Ca Ca Ge Ca Ca Ge Ca Ca Ge Ca Ca Ge Ca Ca Ge Ca Ca Ge Ca Ca Ge Ca Ca Ge Ca Ca Ge Ca Ca Ge Ca Ca Ge Ca Ca Ge Ca Ca Ge Ca Ca Ge Ca Ca Ge Ca Ca Ge Ca Ca Ge Ca Ca Ge Ca Ca Ge Ca Ca Ge Ca Ca Ge Ca Ca Ge Ca Ca Ge Ca Ca Ge Ca", "substrate_atoms": 96, "positions_from_the_learned_potential_A": [[-2.38, 6.05, 7.15], [-0.65, 7.9, 6.86], [-1.76, 9.24, 8.16], [-4.46, 6.9, 8.31], [-3.38, 8.42, 9.41], [-5.16, 10.25, 9.76], [-2.58, 7.56, 11.65], [-0.79, 5.72, 11.98], [-1.81, 9.58, 13.11], [-4.4, 6.63, 13.23], [-3.38, 10.49, 14.36], [-5.17, 8.64, 14.69], [-2.58, 5.94, 16.61], [-0.79, 7.79, 16.94], [-1.81, 9.33, 18.07], [-4.4, 6.88, 18.19], [-3.38, 8.42, 19.31], [-5.17, 10.26, 19.65], [-2.59, 7.55, 21.54], [-0.72, 5.8, 21.92], [-1.88, 9.68, 22.77], [-4.46, 6.75, 23.24], [-3.29, 10.66, 24.13], [-4.89, 8.88, 24.92], [-2.38, 11.45, 7.15], [-5.82, 7.9, 6.86], [-6.93, 9.24, 8.16], [-4.46, 12.3, 8.31], [-3.38, 13.82, 9.41], [-5.16, 15.65, 9.76], [-2.58, 12.96, 11.65], [-0.79, 11.12, 11.98], [-6.98, 9.58, 13.11], [-4.4, 12.03, 13.23], [-8.55, 10.49, 14.36], [-5.17, 14.05, 14.69], [-2.58, 11.35, 16.61], [-5.96, 7.79, 16.94], [-6.98, 9.33, 18.07], [-4.4, 12.28, 18.19], [-3.38, 13.82, 19.31], [-5.17, 15.67, 19.65], [-2.53, 13.06, 21.53], [-0.77, 11.25, 21.82], [-6.81, 9.53, 23.12], [-4.41, 12.07, 22.95], [-8.47, 10.41, 24.21], [-5.16, 13.72, 24.72], [-7.55, 11.45, 7.15], [-5.82, 13.3, 6.86], [3.41, 3.84, 8.16], [0.71, 1.5, 8.31], [1.79, 3.02, 9.41], [0.01, 4.85, 9.76], [-7.75, 12.96, 11.65], [-5.96, 11.12, 11.98], [3.36, 4.18, 13.11], [0.77, 1.23, 13.23], [1.79, 5.08, 14.36], [0.0, 3.24, 14.69], [-7.75, 11.35, 16.61], [-5.96, 13.19, 16.94], [3.36, 3.93, 18.07], [0.77, 1.48, 18.19], [1.79, 3.02, 19.31], [0.0, 4.86, 19.65], [-7.75, 13.01, 21.59], [-6.01, 11.1, 21.84], [3.34, 4.13, 23.27], [0.78, 1.09, 23.06], [1.72, 5.06, 24.55], [-0.28, 3.07, 24.35], [2.79, 6.05, 7.15], [-0.65, 2.5, 6.86], [-1.76, 3.84, 8.16], [0.71, 6.9, 8.31], [1.79, 8.42, 9.41], [0.01, 10.25, 9.76], [2.59, 7.56, 11.65], [4.38, 5.72, 11.98], [-1.81, 4.18, 13.11], [0.77, 6.63, 13.23], [-3.38, 5.08, 14.36], [0.0, 8.64, 14.69], [2.59, 5.94, 16.61], [-0.79, 2.38, 16.94], [-1.81, 3.93, 18.07], [0.77, 6.88, 18.19], [1.79, 8.42, 19.31], [0.0, 10.26, 19.65], [2.56, 7.46, 21.55], [4.29, 5.57, 21.94], [-1.93, 4.26, 22.81], [0.8, 6.66, 23.32], [-3.4, 5.16, 24.2], [-0.38, 8.67, 24.54], [-8.11, 9.12, 46.9], [-8.77, 12.01, 46.2], [-6.75, 14.13, 46.22], [-6.46, 10.84, 44.7], [-4.4, 13.0, 44.64], [-9.97, 10.77, 43.82], [-7.37, 13.47, 42.58], [-7.0, 10.25, 41.84], [-3.93, 13.48, 41.67], [-9.19, 11.56, 40.27], [-6.12, 14.78, 40.09], [-5.77, 11.52, 39.36], [-8.36, 8.82, 38.11], [-8.71, 12.08, 37.37], [-6.61, 14.26, 37.2], [-6.52, 10.77, 35.79], [-4.42, 12.95, 35.62], [-9.94, 10.81, 34.88], [-7.35, 13.51, 33.64], [-7.0, 10.25, 32.9], [-3.93, 13.48, 32.73], [-9.19, 11.56, 31.32], [-6.12, 14.78, 31.15], [-5.8, 11.67, 30.33], [-8.29, 8.92, 29.13], [-8.74, 12.11, 28.49], [-6.6, 14.26, 28.25], [-6.67, 11.0, 26.51], [-4.41, 12.89, 27.05], [0.06, 0.37, 26.02], [-4.66, 5.52, 46.9], [-5.32, 8.41, 46.2], [-3.3, 10.53, 46.22], [-3.01, 7.24, 44.7], [-0.95, 9.4, 44.64], [-6.52, 7.16, 43.82], [-3.93, 9.87, 42.58], [-3.56, 6.65, 41.84], [-0.48, 9.88, 41.67], [-5.74, 7.96, 40.27], [-2.67, 11.18, 40.09], [-2.33, 7.92, 39.36], [-4.91, 5.22, 38.11], [-5.26, 8.48, 37.37], [-3.16, 10.65, 37.2], [-3.07, 7.17, 35.79], [-0.97, 9.35, 35.62], [-6.49, 7.21, 34.88], [-3.9, 9.91, 33.64], [-3.56, 6.65, 32.9], [-0.48, 9.88, 32.73], [-5.74, 7.96, 31.32], [-2.67, 11.18, 31.15], [-2.24, 7.87, 30.38], [-4.88, 5.28, 29.16], [-5.36, 8.33, 27.98], [-3.29, 10.48, 28.21], [-2.84, 6.98, 26.57], [-0.9, 9.28, 27.01], [-1.61, 12.07, 25.86], [-1.21, 1.92, 46.9], [-1.87, 4.81, 46.2], [0.15, 6.93, 46.22], [0.43, 3.63, 44.7], [2.5, 5.8, 44.64], [-3.07, 3.56, 43.82], [-0.48, 6.27, 42.58], [-0.11, 3.05, 41.84], [2.96, 6.28, 41.67], [-2.3, 4.35, 40.27], [0.77, 7.58, 40.09], [1.12, 4.32, 39.36], [-1.47, 1.62, 38.11], [-1.81, 4.88, 37.37], [0.29, 7.05, 37.2], [0.38, 3.57, 35.79], [2.47, 5.75, 35.62], [-3.04, 3.61, 34.88], [-0.45, 6.31, 33.64], [-0.11, 3.05, 32.9], [2.96, 6.28, 32.73], [-2.3, 4.35, 31.32], [0.77, 7.58, 31.15], [1.14, 4.3, 30.49], [-1.47, 1.65, 29.26], [-1.81, 4.86, 28.53], [0.23, 7.0, 28.35], [0.5, 3.72, 27.09], [2.45, 5.83, 26.78], [-2.95, 3.35, 26.2]], "relaxed_positions_A": [[-2.38, 6.05, 7.15], [-0.65, 7.9, 6.86], [-1.76, 9.24, 8.16], [-4.46, 6.9, 8.31], [-3.38, 8.42, 9.41], [-5.16, 10.25, 9.76], [-2.58, 7.56, 11.65], [-0.79, 5.72, 11.98], [-1.81, 9.58, 13.11], [-4.4, 6.63, 13.23], [-3.38, 10.49, 14.36], [-5.17, 8.64, 14.69], [-2.58, 5.94, 16.61], [-0.79, 7.79, 16.94], [-1.81, 9.33, 18.07], [-4.4, 6.88, 18.19], [-3.38, 8.42, 19.31], [-5.17, 10.26, 19.65], [-2.55, 7.56, 21.55], [-0.67, 5.82, 21.92], [-1.86, 9.7, 22.79], [-4.41, 6.75, 23.24], [-3.26, 10.7, 24.14], [-4.89, 8.91, 24.91], [-2.38, 11.45, 7.15], [-5.82, 7.9, 6.86], [-6.93, 9.24, 8.16], [-4.46, 12.3, 8.31], [-3.38, 13.82, 9.41], [-5.16, 15.65, 9.76], [-2.58, 12.96, 11.65], [-0.79, 11.12, 11.98], [-6.98, 9.58, 13.11], [-4.4, 12.03, 13.23], [-8.55, 10.49, 14.36], [-5.17, 14.05, 14.69], [-2.58, 11.35, 16.61], [-5.96, 7.79, 16.94], [-6.98, 9.33, 18.07], [-4.4, 12.28, 18.19], [-3.38, 13.82, 19.31], [-5.17, 15.67, 19.65], [-2.5, 13.06, 21.53], [-0.72, 11.27, 21.84], [-6.84, 9.54, 23.12], [-4.4, 12.11, 22.96], [-8.47, 10.49, 24.22], [-5.17, 13.74, 24.77], [-7.55, 11.45, 7.15], [-5.82, 13.3, 6.86], [3.41, 3.84, 8.16], [0.71, 1.5, 8.31], [1.79, 3.02, 9.41], [0.01, 4.85, 9.76], [-7.75, 12.96, 11.65], [-5.96, 11.12, 11.98], [3.36, 4.18, 13.11], [0.77, 1.23, 13.23], [1.79, 5.08, 14.36], [0.0, 3.24, 14.69], [-7.75, 11.35, 16.61], [-5.96, 13.19, 16.94], [3.36, 3.93, 18.07], [0.77, 1.48, 18.19], [1.79, 3.02, 19.31], [0.0, 4.86, 19.65], [-7.77, 13.02, 21.62], [-6.0, 11.12, 21.85], [3.32, 4.13, 23.33], [0.75, 1.12, 23.06], [1.71, 5.08, 24.63], [-0.42, 3.03, 24.44], [2.79, 6.05, 7.15], [-0.65, 2.5, 6.86], [-1.76, 3.84, 8.16], [0.71, 6.9, 8.31], [1.79, 8.42, 9.41], [0.01, 10.25, 9.76], [2.59, 7.56, 11.65], [4.38, 5.72, 11.98], [-1.81, 4.18, 13.11], [0.77, 6.63, 13.23], [-3.38, 5.08, 14.36], [0.0, 8.64, 14.69], [2.59, 5.94, 16.61], [-0.79, 2.38, 16.94], [-1.81, 3.93, 18.07], [0.77, 6.88, 18.19], [1.79, 8.42, 19.31], [0.0, 10.26, 19.65], [2.54, 7.45, 21.58], [4.27, 5.54, 21.96], [-1.91, 4.28, 22.78], [0.79, 6.68, 23.37], [-3.33, 5.16, 24.21], [-0.37, 8.69, 24.58], [-8.15, 9.11, 46.97], [-8.81, 12.0, 46.28], [-6.79, 14.12, 46.3], [-6.5, 10.82, 44.78], [-4.44, 12.99, 44.72], [-10.01, 10.75, 43.9], [-7.42, 13.46, 42.65], [-7.05, 10.24, 41.92], [-3.97, 13.47, 41.75], [-9.23, 11.54, 40.34], [-6.16, 14.77, 40.17], [-5.82, 11.51, 39.43], [-8.4, 8.81, 38.19], [-8.75, 12.07, 37.45], [-6.65, 14.24, 37.28], [-6.56, 10.76, 35.87], [-4.46, 12.94, 35.7], [-9.98, 10.8, 34.96], [-7.39, 13.5, 33.71], [-7.05, 10.24, 32.97], [-3.97, 13.47, 32.8], [-9.23, 11.54, 31.4], [-6.16, 14.77, 31.23], [-5.85, 11.66, 30.39], [-8.35, 8.92, 29.2], [-8.78, 12.1, 28.56], [-6.64, 14.26, 28.29], [-6.73, 10.97, 26.6], [-4.46, 12.84, 27.11], [0.02, 0.42, 26.05], [-4.7, 5.51, 46.97], [-5.36, 8.39, 46.28], [-3.34, 10.52, 46.3], [-3.06, 7.22, 44.78], [-0.99, 9.39, 44.72], [-6.56, 7.15, 43.9], [-3.97, 9.86, 42.65], [-3.6, 6.64, 41.92], [-0.53, 9.86, 41.75], [-5.79, 7.94, 40.34], [-2.72, 11.17, 40.17], [-2.37, 7.91, 39.43], [-4.96, 5.21, 38.19], [-5.3, 8.47, 37.45], [-3.2, 10.64, 37.28], [-3.12, 7.16, 35.87], [-1.02, 9.34, 35.7], [-6.53, 7.2, 34.96], [-3.94, 9.9, 33.71], [-3.6, 6.64, 32.97], [-0.53, 9.86, 32.8], [-5.79, 7.94, 31.4], [-2.72, 11.17, 31.23], [-2.3, 7.86, 30.44], [-4.91, 5.27, 29.23], [-5.39, 8.31, 28.09], [-3.34, 10.46, 28.3], [-2.87, 6.98, 26.63], [-0.94, 9.29, 27.06], [-1.66, 12.1, 25.98], [-1.26, 1.9, 46.97], [-1.92, 4.79, 46.28], [0.1, 6.92, 46.3], [0.39, 3.62, 44.78], [2.45, 5.79, 44.72], [-3.12, 3.55, 43.9], [-0.52, 6.26, 42.65], [-0.15, 3.04, 41.92], [2.92, 6.26, 41.75], [-2.34, 4.34, 40.34], [0.73, 7.57, 40.17], [1.08, 4.3, 39.43], [-1.51, 1.61, 38.19], [-1.86, 4.87, 37.45], [0.24, 7.04, 37.28], [0.33, 3.56, 35.87], [2.43, 5.74, 35.7], [-3.09, 3.6, 34.96], [-0.5, 6.3, 33.71], [-0.15, 3.04, 32.97], [2.92, 6.26, 32.8], [-2.34, 4.34, 31.4], [0.73, 7.57, 31.23], [1.09, 4.28, 30.56], [-1.51, 1.63, 29.33], [-1.85, 4.88, 28.63], [0.19, 7.0, 28.42], [0.43, 3.72, 27.14], [2.42, 5.83, 26.86], [-2.98, 3.37, 26.33]], "largest_force_eV_per_A": 0.046}, "run_times": ["structure search with the learned potential PET-MAD and D3 (186 atoms): 193 s on 16 vCPUs (Intel Xeon).", "r²SCAN+rVV10 potentials and edges of a bulk crystal in our DFT code, 2 runs (12 atoms): 6 to 7 s each on 16 vCPUs (AMD EPYC).", "HSE06 band edges of a bulk crystal in our DFT code, 2 runs (12 atoms): 10 to 13 s each on 16 vCPUs (AMD EPYC).", "r²SCAN+rVV10 relaxation of a slab in our DFT code, 3 runs (90 to 186 atoms): 94 to 1,536 s each on 16 vCPUs (AMD EPYC, Intel Xeon).", "r²SCAN+rVV10 single point of a slab in our DFT code, 3 runs (90 to 186 atoms): 94 to 544 s each on 16 vCPUs (AMD EPYC, Intel Xeon)."]}